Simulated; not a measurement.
{"formula": "CaLa7Sc8O24", "space_group": "Pm", "property": "orbital make-up of the electronic states", "method": {"name": "r²SCAN, with Löwdin's projections of the states", "program": "our DFT code", "known_error": "In our tests on 61 crystals, our DFT code and VASP agreed within 0.05 eV on a centre and 1 point on a share nine times in ten, but another choice of orbitals often changes a share by 10 to 60% of itself, and typically moves a centre by 0.1 eV, or by 0.3 for an early metal's d and 0.7 for a metal's p."}, "notes": ["Our DFT code projects the states on free atoms' orbitals, made orthogonal by Löwdin's method, and our own script averages over energy, so counts and shares are approximate.", "A shell's centre is the mean energy of the middle 80% of its filled states, over all its element's atoms, and its marks are the means around their 10% and 90% points. Its count includes its share of the bonds, so a formally empty shell has one too.", "What a shell has below the lowest energy that is counted, as in the 2s bands of N, O and F, is left out, so its count can be short.", "Energies are from the Fermi level, and states are counted down to −12 eV. A shell may have gaps between its marks, so its centre is a mean and needn't be a level. Weight in a distant band can pull a mark far out, and the centre too.", "Densities of states are of both spins, and are converged to about 5%, except beside narrow peaks and in dips. Those at the Fermi level are averaged over about 0.1 eV, so beside a steep edge they take in its tail.", "The rest of the states lies in shells that aren't named, such as most elements' outer s, or in no orbital, as between the atoms. Most metals' empty p shells aren't projected on, so their neighbours' counts and shares take in part of that weight.", "The empty d shell of Ca is projected on for the shares, and not for the counts.", "The d shells of Ca, La and Sc are wide enough to take in part of the neighbours' states, so their weight in the filled states and at the Fermi level can be too high.", "The f shell of La is empty in the free atom, so its count is mixed in from other states, and its weight in the filled states and at the Fermi level depends much on the projection.", "The remaining notes are on the crystal's structure and ground state.", "Without a U, r²SCAN can turn an insulating oxide or halide with moments into a metal.", "r²SCAN can give a metal moments that are too large, or that the real one lacks, and can choose the wrong order."], "caution": "The crystal's structure or ground state is in some doubt; see the notes after the results.", "values": {"filled_shells": {"La 5d": {"electrons_per_atom": 1.2, "centre_eV": -2.01, "lower_mark_eV": -3.0, "upper_mark_eV": -0.7}, "La 4f": {"electrons_per_atom": 0.2, "centre_eV": -1.11, "lower_mark_eV": -2.4, "upper_mark_eV": -0.3}, "Sc 3d": {"electrons_per_atom": 1.2, "centre_eV": -2.01, "lower_mark_eV": -2.9, "upper_mark_eV": -0.9}, "O 2p": {"electrons_per_atom": 4.9, "centre_eV": -1.43, "lower_mark_eV": -2.7, "upper_mark_eV": -0.3}}, "states_at_the_fermi_level_per_eV_per_atom": null, "mean_states_per_eV_per_atom_in_ranges_from_the_fermi_level": {"−1.5 to 0 eV": 1.12, "−0.3 to 0 eV": 1.25, "0 to 0.3 eV": 0.083, "0 to 1.5 eV": 0.017}, "shares_at_the_fermi_level_percent": {"O 2p": 93, "La 5d": 2, "Sc 3d": 1, "La 4f": 1, "the rest": 3}, "states_at_the_fermi_level_per_eV_per_atom_of_its_element": null}, "structure": {"cell": {"a": 8.094, "b": 8.083, "c": 8.105, "beta": 91.25}, "sites": [["Ca", "1a", -0.0001, 0, 0.0002], ["La", "1a", 0.0112, 0, 0.5102], ["La", "1a", 0.4995, 0, 0.4992], ["La", "1a", 0.5121, 0, 0.0084], ["La", "1b", 0.4529, 0.5, 0.0429], ["La", "1b", 0.4658, 0.5, 0.5553], ["La", "1b", 0.9557, 0.5, 0.5461], ["La", "1b", 0.9661, 0.5, 0.0558], ["Sc", "2c", 0.2308, 0.2472, 0.7798], ["Sc", "2c", 0.2309, 0.2471, 0.2744], ["Sc", "2c", 0.7341, 0.2486, 0.2745], ["Sc", "2c", 0.7362, 0.2477, 0.7798], ["O", "1a", 0.1631, 0, 0.2445], ["O", "1a", 0.2624, 0, 0.8438], ["O", "1a", 0.6685, 0, 0.7426], ["O", "1a", 0.7625, 0, 0.3464], ["O", "1b", 0.2032, 0.5, 0.7132], ["O", "1b", 0.2976, 0.5, 0.3107], ["O", "1b", 0.6994, 0.5, 0.2126], ["O", "1b", 0.7957, 0.5, 0.811], ["O", "2c", 0.1911, 0.308, 0.0269], ["O", "2c", 0.2785, 0.198, 0.5267], ["O", "2c", 0.4825, 0.1971, 0.2304], ["O", "2c", 0.4835, 0.2988, 0.8234], ["O", "2c", 0.6863, 0.3017, 0.5268], ["O", "2c", 0.7817, 0.1963, 0.0275], ["O", "2c", 0.9829, 0.2054, 0.7234], ["O", "2c", 0.9828, 0.3041, 0.3227]], "relaxed_in": "r²SCAN", "starting_structure": "a guess, made by putting other elements into another crystal's structure, and relaxing or resizing it with learned potentials"}, "ground_state": {"method": "r²SCAN", "program": "our DFT code", "energy_above_hull_meV_per_atom": 27, "magnetic_order": "ferromagnetic", "kind_of_order_is_decided_in_this_method": false}, "notes_on_the_results": {"notes": ["No value is given for the states at the Fermi level, since the states vary too steeply with energy there for an average to describe them.", "Within 1.5 eV of the Fermi level the density of states, per eV and atom and averaged over about 0.1 eV, is highest (1.33) at −0.55 eV. It stays above half of that from −2.58 to −0.03 eV, which reaches beyond those 1.5 eV. Within 1.5 eV of the Fermi level it is lowest (0.000) at the upper end of that range.", "The remaining notes are on the crystal's structure and ground state.", "The magnetic order is undecided, since no order with opposed spins was tried.", "The ground state's Fermi level lies less than 0.1 eV below a gap of about 4.5 eV, with 1 hole between them for every 40 atoms. A functional without exact exchange, or a high symmetry, can spread out a carrier that the real crystal traps."]}, "run_times": {"this_property": ["Our DFT code, r²SCAN single point with density of states, 2 runs (40 atoms, 5×5×5 k-mesh, 8×8×8 k-mesh for the density of states, spin-polarised): 15 to 18 min each on 16 vCPUs (AMD EPYC).", "Of these, the runs added for the analysis of the shells (methods run: r²SCAN) used 3.9 vCPU-hours.", "Of these, the runs added for the analysis of the Fermi level (methods run: r²SCAN) used 4.9 vCPU-hours.", "A calculation may also rest on runs that weren't added for it."]}}